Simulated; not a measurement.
{"formula": "Sr4PbCl10", "space_group": "I4/m", "property": "orbital make-up of the electronic states", "method": {"name": "r²SCAN+rVV10, with Löwdin's projections of the states", "program": "our DFT code", "known_error": "In our tests on 61 crystals, our DFT code and VASP agreed within 0.05 eV on a centre and 1 point on a share nine times in ten, but another choice of orbitals often changes a share by 10 to 60% of itself, and typically moves a centre by 0.1 eV, or by 0.3 for an early metal's d and 0.7 for a metal's p."}, "notes": ["Our DFT code projects the states on free atoms' orbitals, made orthogonal by Löwdin's method, and our own script averages over energy, so counts and shares are approximate.", "A shell's centre is the mean energy of the middle 80% of its filled states, over all its element's atoms, and its marks are the means around their 10% and 90% points. Its count includes its share of the bonds, so a formally empty shell has one too.", "Energies are from the valence-band top, and states are counted down to −17 eV. A shell may have gaps between its marks, so its centre is a mean and needn't be a level. Weight in a distant band can pull a mark far out, and the centre too.", "The shares of the highest filled and the lowest empty state are means over any states that are degenerate with them. Those within 0.3 eV can differ, since a flatter band nearby can outweigh that state.", "The rest of the states lies in shells that aren't named, such as most elements' outer s, or in no orbital, as between the atoms. Most metals' empty p shells aren't projected on, so their neighbours' counts and shares take in part of that weight.", "The empty d shell of Sr is projected on for the shares, and not for the counts.", "The d shell of Sr is wide enough to take in part of the neighbours' states, so its weight in the filled states can be too high.", "These states are calculated without spin–orbit coupling, which would split Pb 6p.", "The remaining notes are on the crystal's structure and ground state.", "Without spin–orbit coupling, the gap in r²SCAN+rVV10 of a halide of Tl or Pb is typically about 10% too narrow.", "With spin–orbit coupling a gap in r²SCAN+rVV10 is usually too narrow, so it needn't be nearer the real one than the gap without."], "structure": {"cell": {"a": 10.991, "c": 6.952}, "sites": [["Sr", "8h", 0.2, 0.4002, 0], ["Pb", "2a", 0, 0, 0], ["Cl", "4d", 0, 0.5, 0.25], ["Cl", "16i", 0.1002, 0.2002, 0.2502]], "relaxed_in": "r²SCAN+rVV10", "starting_structure": "a guess, made by putting other elements into another crystal's structure, and relaxing or resizing it with learned potentials"}, "values": {"filled_shells": {"Pb 6s": {"electrons_per_atom": 2.0, "centre_eV": -5.56, "lower_mark_eV": -6.6, "upper_mark_eV": -0.3}, "Pb 6p": {"electrons_per_atom": 1.2, "centre_eV": null, "lower_mark_eV": null, "upper_mark_eV": -1.3}, "Cl 3p": {"electrons_per_atom": 5.7, "centre_eV": -1.39, "lower_mark_eV": -2.5, "upper_mark_eV": -0.4}}, "shares_within_0.3_eV_of_the_valence_band_top_percent": {"Cl 3p": 90, "Pb 6s": 8, "Sr 4d": 1, "the rest": 1}, "shares_within_0.3_eV_of_the_conduction_band_bottom_percent": {"Pb 6p": 64, "Sr 4d": 15, "Cl 3p": 9, "the rest": 13}, "shares_of_the_highest_filled_state_percent": {"Cl 3p": 82, "Pb 6s": 17, "Sr 4d": 1, "the rest": 1}, "shares_of_the_lowest_empty_state_percent": {"Pb 6p": 64, "Sr 4d": 10, "Cl 3p": 8, "the rest": 18}}, "ground_state": {"method": "r²SCAN+rVV10", "program": "our DFT code", "energy_above_hull_meV_per_atom": 13, "magnetic_order": "none"}, "notes_on_the_results": {"notes": ["Part of Pb 6p lies far down, among the s bands, which pull its lower mark down to −13.6 eV, and can pull its centre too, which comes out at −4.13 eV, so neither is given as a value."]}, "run_times": {"this_property": ["Our DFT code, r²SCAN+rVV10 single point with density of states, 2 runs (15 atoms, 5×5×5 k-mesh, 10×10×10 k-mesh for the density of states): 26 to 51 s each on 16 vCPUs.", "Of these, the runs added for the analysis of the shells (methods run: r²SCAN+rVV10) used 6.9 vCPU-minutes.", "Of these, the runs added for the analysis of the band edges (methods run: r²SCAN+rVV10) used 14 vCPU-minutes.", "A calculation may also rest on runs that weren't added for it."]}}